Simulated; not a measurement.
{"series": "added HCl, on a rearranged form of bare monoclinic HfO₂(001)", "what_changes": "the coverage", "about": "These values are gathered from the members' own records, and the series may have further members that aren't given here. A pair of members is compared in the methods that have both. The methods disagree on it if two put it in opposite orders, each by more than any stated margin, and it's otherwise too close to tell if one is within that margin. Signs are counted likewise. A percentage is null where the mean size is within the margin. Agreement between methods doesn't show that they're right.", "quantities": [{"quantity": "the mean energy of HCl(g) → HCl(surface, split or whole), in eV", "methods_and_checks": ["r²SCAN+rVV10, on the lowest structures that a search on learned potentials and DFT's relaxations found. A mean or a change counts from the starting surface. RPBE, rev-vdW-DF2 and HSE06 are single points on the r²SCAN+rVV10 structures and lattice, and of those only rev-vdW-DF2 has dispersion. The cell keeps the untreated lattice, so a modified layer can be strained. Energies have no zero-point, thermal or spin–orbit terms, and none is a barrier. These values haven't been checked against measurements. The starting surface is a rearranged form, which a search with nothing added found below the surface as it was first made."], "members": [{"member": "0.9 per nm², or 1/4 for each (1×1) cell of the unreconstructed face", "note": "The added atoms lie on the surface, and break none of its back bonds. Still whole: 0 of the 1 HCl.", "r²SCAN+rVV10": -2.93, "RPBE": -1.95, "rev-vdW-DF2": -2.63, "HSE06": -2.51}, {"member": "2.8 per nm², or 3/4 for each (1×1) cell of the unreconstructed face", "note": "Back bonds broken in the cell: 1. Added atoms that lie beneath a neighbour, other than H on N, O or a halogen: 0. Still whole: 0 of the 3 HCl. New bonds among the surface's own atoms: 1 Hf–O.", "r²SCAN+rVV10": -2.21, "RPBE": -1.26, "rev-vdW-DF2": -1.94, "HSE06": -1.83}, {"member": "5.7 per nm², or 3/2 for each (1×1) cell of the unreconstructed face", "note": "Back bonds broken in the cell: 2. Added atoms that lie beneath a neighbour, other than H on N, O or a halogen: 0. Still whole: 0 of the 6 HCl. New bonds among the surface's own atoms: 3 Hf–O. These changes count from the rearranged start. Of the back bonds of the surface as it was first made it breaks fewer (none), so some may only undo that rearrangement.", "r²SCAN+rVV10": -1.8, "RPBE": -0.75, "rev-vdW-DF2": -1.51, "HSE06": -1.4}, {"member": "8.5 per nm², or 9/4 for each (1×1) cell of the unreconstructed face", "note": "Back bonds broken in the cell: 4. Added atoms that lie beneath a neighbour, other than H on N, O or a halogen: 1. Atoms other than H, N, O, S and halogens that lie over 1.2 Å from the starting places that they best match: 1 Hf (up to 3.8 Å; 1 lifted by over 1.5 Å, and at most 2.8). Still whole: 0 of the 9 HCl. New bonds among the surface's own atoms: 2 Hf–O.", "r²SCAN+rVV10": -1.52, "RPBE": -0.69, "rev-vdW-DF2": -1.31, "HSE06": -1.21}, {"member": "11.4 per nm², or 3 for each (1×1) cell of the unreconstructed face", "note": "Back bonds broken in the cell: 10. Added atoms that lie beneath a neighbour, other than H on N, O or a halogen: 3. Atoms other than H, N, O, S and halogens that lie over 1.2 Å from the starting places that they best match: 2 Hf (up to 4.8 Å; 2 lifted by over 1.5 Å, and at most 3.9). Still whole: 0 of the 12 HCl. New bonds among the surface's own atoms: 3 Hf–O. Formed, and still on the surface: 2 H₂O (2 bonded to an atom of the surface).", "r²SCAN+rVV10": -1.32, "RPBE": -0.66, "rev-vdW-DF2": -1.15, "HSE06": -1.05}], "agreement": {"margin": 0.03, "all methods": {"on_each_member's_sign": {"agree": 5, "disagree": 0}, "on_each_pair's_order": {"agree": 9, "disagree": 0, "too_close_to_tell": 1}}, "RPBE against r²SCAN+rVV10": {"on_each_member's_sign": {"agree": 5, "disagree": 0}, "on_each_pair's_order": {"agree": 9, "disagree": 0, "too_close_to_tell": 1}, "mean_difference": 0.894, "mean_absolute_difference_as_percent_of_the_mean_size": 45.7, "mean_absolute_difference_in_changes_between_members_as_percent_of_their_mean_size": 23.8}, "rev-vdW-DF2 against r²SCAN+rVV10": {"on_each_member's_sign": {"agree": 5, "disagree": 0}, "on_each_pair's_order": {"agree": 10, "disagree": 0}, "mean_difference": 0.248, "mean_absolute_difference_as_percent_of_the_mean_size": 12.7, "mean_absolute_difference_in_changes_between_members_as_percent_of_their_mean_size": 8.7}, "HSE06 against r²SCAN+rVV10": {"on_each_member's_sign": {"agree": 5, "disagree": 0}, "on_each_pair's_order": {"agree": 10, "disagree": 0}, "mean_difference": 0.356, "mean_absolute_difference_as_percent_of_the_mean_size": 18.2, "mean_absolute_difference_in_changes_between_members_as_percent_of_their_mean_size": 10.0}}}, {"quantity": "the rise of the vacuum level over the slab's inside, in eV", "methods_and_checks": [{"for": ["0.9 per nm², or 1/4 for each (1×1) cell of the unreconstructed face"], "about": "r²SCAN+rVV10, on the lowest structures that a search on learned potentials and DFT's relaxations found. A mean or a change counts from the starting surface. RPBE, rev-vdW-DF2 and HSE06 are single points on the r²SCAN+rVV10 structures and lattice, and of those only rev-vdW-DF2 has dispersion. The cell keeps the untreated lattice, so a modified layer can be strained. Energies have no zero-point, thermal or spin–orbit terms, and none is a barrier. These values haven't been checked against measurements. The starting surface is a rearranged form, which a search with nothing added found below the surface as it was first made."}, {"for": ["2.8 per nm², or 3/4 for each (1×1) cell of the unreconstructed face", "5.7 per nm², or 3/2 for each (1×1) cell of the unreconstructed face", "8.5 per nm², or 9/4 for each (1×1) cell of the unreconstructed face", "11.4 per nm², or 3 for each (1×1) cell of the unreconstructed face"], "about": "r²SCAN+rVV10, on the lowest structures that a search on learned potentials and DFT's relaxations found. A mean or a change counts from the starting surface. RPBE, rev-vdW-DF2 and HSE06 are single points on the r²SCAN+rVV10 structures and lattice, and of those only rev-vdW-DF2 has dispersion. The cell keeps the untreated lattice, so a modified layer can be strained. Energies have no zero-point, thermal or spin–orbit terms, and none is a barrier. These values haven't been checked against measurements. The starting surface is a rearranged form, which a search with nothing added found below the surface as it was first made. A rebuilt layer's shift of levels depends on the structure that its search ended in, which all the methods share. In 76 such layers a second search moved it by a mean 22% (0.24 eV) in r²SCAN+rVV10, and by up to 2 eV, with a change of sign. It moved 78 plain overlayers' shifts by a mean 4%, and seven of those by 0.05 to 0.5 eV."}], "members": [{"member": "0.9 per nm², or 1/4 for each (1×1) cell of the unreconstructed face", "r²SCAN+rVV10": -0.29, "RPBE": -0.27, "rev-vdW-DF2": -0.29, "HSE06": -0.3}, {"member": "2.8 per nm², or 3/4 for each (1×1) cell of the unreconstructed face", "r²SCAN+rVV10": -0.09, "RPBE": -0.04, "rev-vdW-DF2": -0.11, "HSE06": -0.08}, {"member": "5.7 per nm², or 3/2 for each (1×1) cell of the unreconstructed face", "r²SCAN+rVV10": 0.05, "RPBE": 0.13, "rev-vdW-DF2": 0.02, "HSE06": 0.03}, {"member": "8.5 per nm², or 9/4 for each (1×1) cell of the unreconstructed face", "r²SCAN+rVV10": 0.86, "RPBE": 0.92, "rev-vdW-DF2": 0.77, "HSE06": 0.9}, {"member": "11.4 per nm², or 3 for each (1×1) cell of the unreconstructed face", "r²SCAN+rVV10": 0.3, "RPBE": 0.39, "rev-vdW-DF2": 0.25, "HSE06": 0.31}], "agreement": {"margin": 0.03, "all methods": {"on_each_member's_sign": {"agree": 4, "disagree": 0, "too_close_to_tell": 1}, "on_each_pair's_order": {"agree": 10, "disagree": 0}}, "RPBE against r²SCAN+rVV10": {"on_each_member's_sign": {"agree": 5, "disagree": 0}, "on_each_pair's_order": {"agree": 10, "disagree": 0}, "mean_difference": 0.06, "mean_absolute_difference_as_percent_of_the_mean_size": 18.9, "mean_absolute_difference_in_changes_between_members_as_percent_of_their_mean_size": 6.3}, "rev-vdW-DF2 against r²SCAN+rVV10": {"on_each_member's_sign": {"agree": 4, "disagree": 0, "too_close_to_tell": 1}, "on_each_pair's_order": {"agree": 10, "disagree": 0}, "mean_difference": -0.038, "mean_absolute_difference_as_percent_of_the_mean_size": 11.9, "mean_absolute_difference_in_changes_between_members_as_percent_of_their_mean_size": 7.8}, "HSE06 against r²SCAN+rVV10": {"on_each_member's_sign": {"agree": 4, "disagree": 0, "too_close_to_tell": 1}, "on_each_pair's_order": {"agree": 10, "disagree": 0}, "mean_difference": 0.006, "mean_absolute_difference_as_percent_of_the_mean_size": 5.7, "mean_absolute_difference_in_changes_between_members_as_percent_of_their_mean_size": 5.2}}}, {"quantity": "the energy to take off H₂O(g), in eV", "methods_and_checks": ["r²SCAN+rVV10. Each value is one local removal from the lowest structure that a search found, with ligands from within 5 Å. What stays behind was only relaxed, so a value is an upper bound, and can jump by several eV between members with the atom that was within reach and how well its hole heals. All the methods share those structures, so their agreement doesn't make such a jump a trend in etching. None has been checked against a measurement. RPBE, rev-vdW-DF2 and HSE06 are single points on the r²SCAN+rVV10 structures and lattice, and of those only rev-vdW-DF2 has dispersion. The cell keeps the untreated lattice, so a modified layer can be strained. Energies have no zero-point, thermal or spin–orbit terms, and none is a barrier."], "members": [{"member": "2.8 per nm², or 3/4 for each (1×1) cell of the unreconstructed face", "note": "Bonds cut: 2 Hf–O and 2 O–H. It had none of its 2 ligands, and took 2 from other atoms.", "r²SCAN+rVV10": 2.15, "RPBE": 1.24, "rev-vdW-DF2": 1.92, "HSE06": 1.8}, {"member": "5.7 per nm², or 3/2 for each (1×1) cell of the unreconstructed face", "note": "Bonds cut: 2 Hf–O and 1 O–H. It had 1 of its 2 ligands, and took 1 from other atoms.", "r²SCAN+rVV10": 1.65, "RPBE": 0.67, "rev-vdW-DF2": 1.38, "HSE06": 1.31}, {"member": "8.5 per nm², or 9/4 for each (1×1) cell of the unreconstructed face", "note": "Bonds cut: 2 Hf–O and 1 O–H. It had 1 of its 2 ligands, and took 1 from other atoms.", "r²SCAN+rVV10": 1.77, "RPBE": 0.91, "rev-vdW-DF2": 1.52, "HSE06": 1.45}, {"member": "11.4 per nm², or 3 for each (1×1) cell of the unreconstructed face", "note": "Bonds cut: 1 Hf–O. It had 2 of its 2 ligands already.", "r²SCAN+rVV10": 1.0, "RPBE": 0.78, "rev-vdW-DF2": 0.92, "HSE06": 0.89}], "agreement": {"margin": 0.03, "all methods": {"on_each_member's_sign": {"agree": 4, "disagree": 0}, "on_each_pair's_order": {"agree": 5, "disagree": 1}}, "RPBE against r²SCAN+rVV10": {"on_each_member's_sign": {"agree": 4, "disagree": 0}, "on_each_pair's_order": {"agree": 5, "disagree": 1}, "mean_difference": -0.742, "mean_absolute_difference_as_percent_of_the_mean_size": 45.2, "mean_absolute_difference_in_changes_between_members_as_percent_of_their_mean_size": 65.3}, "rev-vdW-DF2 against r²SCAN+rVV10": {"on_each_member's_sign": {"agree": 4, "disagree": 0}, "on_each_pair's_order": {"agree": 6, "disagree": 0}, "mean_difference": -0.207, "mean_absolute_difference_as_percent_of_the_mean_size": 12.6, "mean_absolute_difference_in_changes_between_members_as_percent_of_their_mean_size": 16.5}, "HSE06 against r²SCAN+rVV10": {"on_each_member's_sign": {"agree": 4, "disagree": 0}, "on_each_pair's_order": {"agree": 6, "disagree": 0}, "mean_difference": -0.28, "mean_absolute_difference_as_percent_of_the_mean_size": 17.0, "mean_absolute_difference_in_changes_between_members_as_percent_of_their_mean_size": 20.7}}}, {"quantity": "the energy to take off HfCl₄(g), in eV", "methods_and_checks": ["r²SCAN+rVV10. Each value is one local removal from the lowest structure that a search found, with ligands from within 5 Å. What stays behind was only relaxed, so a value is an upper bound, and can jump by several eV between members with the atom that was within reach and how well its hole heals. All the methods share those structures, so their agreement doesn't make such a jump a trend in etching. None has been checked against a measurement. RPBE, rev-vdW-DF2 and HSE06 are single points on the r²SCAN+rVV10 structures and lattice, and of those only rev-vdW-DF2 has dispersion. The cell keeps the untreated lattice, so a modified layer can be strained. Energies have no zero-point, thermal or spin–orbit terms, and none is a barrier."], "members": [{"member": "5.7 per nm², or 3/2 for each (1×1) cell of the unreconstructed face", "note": "Bonds cut: 5 Hf–O and 4 Hf–Cl. It had 2 of its 4 ligands, and took 2 from other atoms.", "r²SCAN+rVV10": 4.52, "RPBE": 0.35, "rev-vdW-DF2": 3.61, "HSE06": 2.65}, {"member": "8.5 per nm², or 9/4 for each (1×1) cell of the unreconstructed face", "note": "Bonds cut: 2 Hf–O and 3 Hf–Cl. It had 4 of its 4 ligands, but by the net change it left 1 of those behind, and took 1 from other atoms.", "r²SCAN+rVV10": 2.11, "RPBE": -0.69, "rev-vdW-DF2": 1.61, "HSE06": 0.88}, {"member": "11.4 per nm², or 3 for each (1×1) cell of the unreconstructed face", "note": "Bonds cut: 1 Hf–O and 2 Hf–Cl. It had 4 of its 4 ligands already.", "r²SCAN+rVV10": 2.41, "RPBE": 0.36, "rev-vdW-DF2": 2.05, "HSE06": 1.32}], "agreement": {"margin": 0.03, "all methods": {"on_each_member's_sign": {"agree": 2, "disagree": 1}, "on_each_pair's_order": {"agree": 2, "disagree": 0, "too_close_to_tell": 1}}, "RPBE against r²SCAN+rVV10": {"on_each_member's_sign": {"agree": 2, "disagree": 1}, "on_each_pair's_order": {"agree": 2, "disagree": 0, "too_close_to_tell": 1}, "mean_difference": -3.01, "mean_absolute_difference_as_percent_of_the_mean_size": 99.8, "mean_absolute_difference_in_changes_between_members_as_percent_of_their_mean_size": 88.0}, "rev-vdW-DF2 against r²SCAN+rVV10": {"on_each_member's_sign": {"agree": 3, "disagree": 0}, "on_each_pair's_order": {"agree": 3, "disagree": 0}, "mean_difference": -0.59, "mean_absolute_difference_as_percent_of_the_mean_size": 19.6, "mean_absolute_difference_in_changes_between_members_as_percent_of_their_mean_size": 22.8}, "HSE06 against r²SCAN+rVV10": {"on_each_member's_sign": {"agree": 3, "disagree": 0}, "on_each_pair's_order": {"agree": 3, "disagree": 0}, "mean_difference": -1.4, "mean_absolute_difference_as_percent_of_the_mean_size": 46.3, "mean_absolute_difference_in_changes_between_members_as_percent_of_their_mean_size": 32.4}}}]}